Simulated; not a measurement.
{"formula": "Na2Al2Se3", "space_group": "C2/m", "property": "Bader charges", "method": {"name": "r²SCAN, with Bader's analysis of the density", "program": "our DFT code", "known_error": "In our tests on over 100 crystals, our DFT code's and VASP's mean charges of an element differed by 0.01 e in the median, and by about 0.3 e at most, in perchlorates, where our DFT code's match a calculation with all the electrons."}, "notes": ["A Bader charge is not an oxidation state: in a salt it's usually smaller, and in an alloy it also counts how the atoms share the space.", "Our own script averages the atoms' charges, and gives any maximum of the density on a bond between two like atoms of a non-metal or metalloid to those atoms.", "The remaining notes are on the crystal's structure and ground state.", "The gap in r²SCAN is typically 20 to 30% too narrow, by our tests."], "caution": "Some of these results are doubtful; see the notes after them.", "structure": {"cell": {"a": 6.84, "b": 11.843, "c": 8.715, "beta": 105.11}, "sites": [["Na", "2a", 0, 0, 0], ["Na", "2d", 0, 0.5, 0.5], ["Na", "4g", 0, 0.3388, 0], ["Al", "8j", 0.0498, 0.1673, 0.6506], ["Se", "4i", 0.2453, 0, 0.764], ["Se", "8j", 0.2397, 0.1715, 0.2338]], "relaxed_in": "r²SCAN", "starting_structure": "a guess, made by putting other elements into another crystal's structure, and relaxing or resizing it with learned potentials"}, "values": {"mean_charges_e": {"Na": 0.86, "Al": null, "Se": -1.58}, "mean_basin_volumes_Å3": {"Na": 10.1, "Al": 9.0, "Se": 41.6}, "electrons_outside_the_atoms_per_formula_unit": null}, "ground_state": {"method": "r²SCAN", "program": "our DFT code", "energy_above_hull_meV_per_atom": 15, "magnetic_order": "none"}, "notes_on_the_results": {"notes": ["The density has maxima away from the nuclei, whose 0.82 electrons per formula unit belong to no atom.", "Some are so faint that a small change of the density could remove them. Al has +1.92 e with them and about +1.51 without, so its charge is not settled.", "The basins leave out 4% of the cell, where the density is under 0.001 electrons per bohr³ or belongs to no atom."]}, "run_times": {"this_property": ["Our DFT code, r²SCAN single point with Bader charges (14 atoms, 135 k-points): 16 s on 16 vCPUs (Intel Xeon)."]}}